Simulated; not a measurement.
{"material": "amorphous Si₆₉Al₂₄Sc₇ oxynitride with 33% N", "family": "silicate, aluminate and oxynitride glasses", "design": {"Al": 24, "Mg": 0, "Sr": 0, "La": 0, "Y": 0, "Sc": 7, "Ta": 0, "Ti": 0, "nitrogen": 33}, "nominal_atomic_percent": {"Si": 26.71, "Al": 9.29, "Sc": 2.71, "O": 41.07, "N": 20.23}, "method": "One small cell of this glass, which a learned potential quenched from the melt. r²SCAN in the DFT code relaxed the atoms without spin, in a cell whose volume the potential had set, and HSE06 was run on the result. A gap lies between a cell's highest filled and lowest empty levels at Γ, so tail and defect states count. The formation energy is from the elements' crystals and O₂ and N₂ molecules, with no correction. The quench is many orders of magnitude faster than any real melt's, and the glass has no hydrogen or pores, so a deposited film may be denser or lighter. This composition may crystallise, unmix or lose nitrogen when it is really melted.", "check_against_measurements": "None of these values has been checked against measurements.", "atoms_in_the_cell": {"Al": 8, "N": 16, "O": 33, "Sc": 2, "Si": 21}, "shows_crystalline_order": false, "formation_energy_ev_per_atom": -2.312, "r2scan_gap_ev": 2.871, "hse06_gap_ev": 4.034, "relaxation": {"converged": true, "steps": 8, "energy_change_ev": -0.129, "largest_force_left_ev_per_angstrom": 0.028}, "structure_from_the_learned_potential": {"cubic_cell_side_angstrom": 9.976, "positions_angstrom": {"Al": [[2.516, 7.345, 2.3], [0.74, 5.484, 8.017], [9.385, 2.378, 5.507], [3.897, 8.279, 6.497], [3.351, 9.192, 9.722], [4.943, 8.387, 2.115], [7.539, 3.288, 7.824], [5.437, 4.303, 0.946]], "N": [[6.519, 8.339, 1.208], [1.31, 5.996, 2.168], [2.614, 5.49, 7.523], [8.602, 1.677, 7.701], [8.126, 8.724, 7.532], [0.494, 7.307, 8.43], [4.508, 9.967, 2.96], [7.668, 6.291, 6.118], [9.107, 9.251, 0.199], [0.466, 5.508, 6.124], [3.398, 2.911, 7.908], [8.939, 0.593, 5.315], [8.131, 6.556, 9.617], [9.449, 4.583, 1.25], [9.398, 4.165, 8.456], [5.465, 7.355, 6.627]], "O": [[1.775, 9.639, 0.119], [2.376, 1.381, 3.92], [9.051, 5.277, 3.911], [7.098, 0.909, 0.335], [4.19, 6.86, 3.038], [2.203, 7.55, 6.098], [0.482, 0.976, 1.999], [8.596, 7.046, 2.208], [3.589, 7.982, 0.981], [7.161, 3.95, 9.557], [5.554, 5.284, 4.737], [5.956, 2.161, 8.182], [6.45, 5.595, 1.546], [0.541, 1.81, 9.545], [6.713, 1.57, 4.088], [8.303, 3.751, 5.959], [4.617, 0.343, 9.513], [3.45, 9.735, 5.54], [0.212, 2.764, 4.027], [5.902, 4.321, 7.066], [2.957, 5.299, 4.697], [4.523, 4.157, 2.695], [4.339, 4.827, 9.687], [8.073, 9.898, 2.709], [0.691, 9.702, 7.155], [4.498, 2.406, 5.655], [0.84, 2.516, 6.769], [5.293, 2.508, 0.998], [3.022, 8.685, 8.029], [1.833, 3.221, 1.993], [2.129, 8.657, 3.385], [1.766, 4.564, 9.667], [6.981, 8.907, 5.001]], "Sc": [[2.648, 1.684, 6.265], [5.038, 2.019, 3.264]], "Si": [[7.334, 6.869, 1.161], [9.57, 5.808, 2.499], [0.439, 0.417, 0.462], [8.912, 5.264, 5.515], [7.139, 7.945, 6.325], [7.664, 0.262, 4.248], [9.967, 2.528, 8.224], [7.682, 9.602, 1.163], [4.306, 5.373, 3.741], [3.122, 9.813, 3.88], [1.464, 8.297, 7.5], [8.52, 4.837, 9.802], [6.036, 5.77, 6.188], [5.699, 1.478, 9.76], [2.087, 5.825, 5.972], [4.88, 2.959, 7.141], [1.212, 4.53, 1.244], [8.985, 0.164, 6.957], [8.957, 7.948, 8.956], [1.153, 2.081, 2.954], [3.16, 4.421, 8.69]]}}, "structure_relaxed_by_dft": {"cubic_cell_side_angstrom": 9.976, "positions_angstrom": {"Al": [[2.511, 7.357, 2.3], [0.72, 5.493, 7.984], [9.4, 2.375, 5.54], [3.881, 8.282, 6.472], [3.354, 9.188, 9.718], [4.958, 8.402, 2.107], [7.575, 3.285, 7.841], [5.402, 4.325, 0.95]], "N": [[6.526, 8.344, 1.195], [1.314, 5.993, 2.184], [2.575, 5.422, 7.499], [8.635, 1.689, 7.71], [8.122, 8.708, 7.511], [0.486, 7.306, 8.43], [4.51, 0.009, 2.94], [7.641, 6.285, 6.091], [9.102, 9.26, 0.19], [0.428, 5.549, 6.104], [3.427, 2.887, 7.936], [8.904, 0.609, 5.333], [8.127, 6.546, 9.611], [9.456, 4.589, 1.244], [9.425, 4.169, 8.457], [5.447, 7.354, 6.599]], "O": [[1.773, 9.601, 0.135], [2.395, 1.391, 3.915], [9.013, 5.261, 3.888], [7.083, 0.922, 0.394], [4.197, 6.901, 3.068], [2.196, 7.546, 6.105], [0.5, 0.956, 2.009], [8.595, 7.06, 2.193], [3.601, 7.981, 0.986], [7.174, 3.954, 9.542], [5.506, 5.247, 4.754], [5.992, 2.144, 8.189], [6.445, 5.595, 1.55], [0.593, 1.801, 9.557], [6.703, 1.542, 4.057], [8.315, 3.748, 5.964], [4.627, 0.335, 9.523], [3.455, 9.749, 5.528], [0.22, 2.745, 4.05], [5.911, 4.326, 7.095], [2.926, 5.33, 4.67], [4.475, 4.197, 2.663], [4.361, 4.853, 9.648], [8.096, 9.891, 2.711], [0.665, 9.703, 7.186], [4.546, 2.397, 5.689], [0.88, 2.522, 6.792], [5.265, 2.531, 0.976], [3.015, 8.694, 8.015], [1.828, 3.215, 2.011], [2.121, 8.671, 3.384], [1.788, 4.546, 9.701], [6.978, 8.882, 4.974]], "Sc": [[2.687, 1.74, 6.286], [5.065, 1.998, 3.234]], "Si": [[7.326, 6.869, 1.153], [9.568, 5.817, 2.491], [0.454, 0.403, 0.47], [8.889, 5.265, 5.489], [7.121, 7.936, 6.311], [7.667, 0.241, 4.245], [0.018, 2.529, 8.249], [7.689, 9.601, 1.171], [4.282, 5.396, 3.73], [3.124, 9.826, 3.863], [1.451, 8.302, 7.502], [8.534, 4.826, 9.799], [6.02, 5.762, 6.184], [5.699, 1.478, 9.775], [2.057, 5.818, 5.949], [4.914, 2.956, 7.174], [1.216, 4.524, 1.257], [8.966, 0.157, 6.964], [8.946, 7.939, 8.954], [1.155, 2.08, 2.965], [3.149, 4.41, 8.707]]}}, "run_times": ["a learned potential's quench at 7 K/ps in LAMMPS, 4 melts to a run, 4 runs (398 to 403 atoms): 4,368 to 4,485 s each on 4 vCPUs (AMD EPYC).", "a learned potential's quench of 6 small cells in LAMMPS (80 atoms): 397 s on 4 vCPUs (AMD EPYC).", "r²SCAN relaxation, 6 runs (80 to 83 atoms): 21 to 39 s each on 16 vCPUs (AMD EPYC).", "r²SCAN single point, 6 runs (80 to 83 atoms): 6 to 11 s each on 16 vCPUs (AMD EPYC, Intel Xeon).", "HSE06 single point, 6 runs (80 to 83 atoms): 11 to 24 s each on 16 vCPUs (AMD EPYC)."]}